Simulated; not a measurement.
{"formula": "Cs2NpSe3", "space_group": "C2/m", "property": "Bader charges", "method": {"name": "r²SCAN+rVV10, with Bader's analysis of the density", "program": "our DFT code", "known_error": "In our tests on over 100 crystals, our DFT code's and VASP's mean charges of an element differed by 0.01 e in the median, and by about 0.3 e at most, in perchlorates, where our DFT code's match a calculation with all the electrons."}, "notes": ["A Bader charge is not an oxidation state: in a salt it's usually smaller, and in an alloy it also counts how the atoms share the space.", "Our own script averages the atoms' charges, and gives any maximum of the density on a bond between two like atoms of a non-metal or metalloid to those atoms.", "The values leave out spin–orbit coupling.", "The remaining notes are on the crystal's structure and ground state.", "A partly filled 5f shell has several states in r²SCAN, and a calculation can end in one that is up to 0.1 eV per atom above the lowest, with another gap and another ranking of the magnetic orders.", "The ground state's moments on neptunium are the spins alone, without the orbital moments that spin–orbit coupling brings. The real moments on neptunium, and their order, may be quite different, or they may vanish.", "r²SCAN puts the filled 5f levels of neptunium too high and the empty ones too low, so the real gap may be much wider than r²SCAN's.", "With spin–orbit coupling a gap in r²SCAN+rVV10 is usually too narrow, so it needn't be nearer the real one than the gap without.", "r²SCAN+rVV10 can choose the wrong magnetic order, or give one to a crystal that really has none."], "caution": "The crystal's structure or ground state is in some doubt; see the notes after the results.", "values": {"mean_charges_e": {"Cs": 0.77, "Np": 1.93, "Se": -1.16}, "mean_basin_volumes_Å3": {"Cs": 38.7, "Np": 21.4, "Se": 38.9}}, "structure": {"cell": {"a": 7.776, "b": 13.391, "c": 8.697, "beta": 107.53}, "sites": [["Cs", "2a", 0, 0, 0], ["Cs", "2d", 0, 0.5, 0.5], ["Cs", "4g", 0, 0.3538, 0], ["Np", "4h", 0, 0.1682, 0.5], ["Se", "4i", 0.1719, 0, 0.6871], ["Se", "8j", 0.2347, 0.1975, 0.3037]], "relaxed_in": "r²SCAN+rVV10", "starting_structure": "a guess, made by putting other elements into another crystal's structure, and relaxing or resizing it with learned potentials"}, "ground_state": {"method": "r²SCAN+rVV10", "program": "our DFT code", "energy_above_hull_meV_per_atom": 0, "magnetic_order": "antiferromagnetic"}, "notes_on_the_results": {"notes": ["The remaining notes are on the crystal's structure and ground state.", "The ground state's band edges weren't searched for again with spin–orbit coupling, so its gap with that may be too wide."]}, "run_times": {"this_property": ["Our DFT code, r²SCAN+rVV10 single point with Bader charges (24 atoms, 64 k-points, spin-polarised): 6.6 min on 16 vCPUs (Intel Xeon)."]}}